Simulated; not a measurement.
{"formula": "Sr2NbN3", "space_group": "Cmc2_1", "property": "infrared spectrum", "method": {"name": "r²SCAN, from the harmonic vibrations at Γ and the Born charges", "program": "dft", "known_error": "In our tests of r²SCAN on 200 measured infrared and Raman lines of 41 crystals, half of the frequencies were within 1.6% and nine in ten within 7%, soft ones worst, but no intensity was compared with a measurement."}, "notes": ["By symmetry, the optical modes are 8A2, seen in Raman spectra alone; and 9A1 + 7B1 + 9B2, seen in both Raman and infrared spectra.", "Only a few kinds of bond are examined in naming a mode's motion, so it may also stretch others.", "The lines are at their harmonic, transverse frequencies. Stability away from Γ wasn't calculated. Intensities are areas, averaged over directions and for a mole of the formula as it's written. A relative one has the largest as 100, and is null where symmetry forbids the line. Brackets give the direction of the field that is absorbed. Only the main shares of the kinetic energy are given.", "The remaining notes are on the crystal's structure and ground state.", "The gap in r²SCAN is typically 20 to 30% too narrow, by our tests."], "caution": "Some of these results are doubtful; see the notes after them.", "values": {"infrared_active_lines": 25, "strongest_line_cm-1": 641, "its_intensity_km_per_mol": 2006, "total_intensity_km_per_mol": 7060, "highest_polar_longitudinal_frequency_cm-1": 846, "lines": [{"frequency_cm-1": 105, "symmetry": "A2", "relative_intensity": null, "raman_active": true, "kinetic_energy": "Sr 85%"}, {"frequency_cm-1": 114, "symmetry": "A1 (∥ c)", "relative_intensity": 0, "raman_active": true, "kinetic_energy": "Sr 74%, Nb 17%"}, {"frequency_cm-1": 126, "symmetry": "B1 (∥ a)", "relative_intensity": 0, "raman_active": true, "kinetic_energy": "Sr 98%"}, {"frequency_cm-1": 131, "symmetry": "A2", "relative_intensity": null, "raman_active": true, "kinetic_energy": "Sr 95%"}, {"frequency_cm-1": 137, "symmetry": "B2 (∥ b)", "relative_intensity": 0, "raman_active": true, "kinetic_energy": "Sr 88%"}, {"frequency_cm-1": 138, "symmetry": "A2", "relative_intensity": null, "raman_active": true, "kinetic_energy": "Sr 92%"}, {"frequency_cm-1": 150, "symmetry": "A1 (∥ c)", "relative_intensity": 11, "raman_active": true, "kinetic_energy": "Sr 51%, Nb 34%, N 15%"}, {"frequency_cm-1": 158, "symmetry": "B2 (∥ b)", "relative_intensity": 0, "raman_active": true, "kinetic_energy": "Sr 93%"}, {"frequency_cm-1": 160, "symmetry": "B1 (∥ a)", "relative_intensity": 2, "raman_active": true, "kinetic_energy": "Sr 89%"}, {"frequency_cm-1": 180, "symmetry": "A1 (∥ c)", "relative_intensity": 2, "raman_active": true, "kinetic_energy": "Sr 95%"}, {"frequency_cm-1": 192, "symmetry": "B2 (∥ b)", "relative_intensity": 6, "raman_active": true, "kinetic_energy": "Sr 45%, Nb 43%"}, {"frequency_cm-1": 195, "symmetry": "A2", "relative_intensity": null, "raman_active": true, "kinetic_energy": "Nb 63%, N 21%, Sr 16%"}, {"frequency_cm-1": 211, "symmetry": "B1 (∥ a)", "relative_intensity": 8, "raman_active": true, "kinetic_energy": "Sr 53%, Nb 37%"}, {"frequency_cm-1": 222, "symmetry": "A1 (∥ c)", "relative_intensity": 0, "raman_active": true, "kinetic_energy": "Nb 53%, N 24%, Sr 23%"}, {"frequency_cm-1": 222, "symmetry": "B2 (∥ b)", "relative_intensity": 2, "raman_active": true, "kinetic_energy": "Nb 47%, N 40%"}, {"frequency_cm-1": 247, "symmetry": "A2", "relative_intensity": null, "raman_active": true, "kinetic_energy": "N 86%"}, {"frequency_cm-1": 267, "symmetry": "B1 (∥ a)", "relative_intensity": 2, "raman_active": true, "kinetic_energy": "N 98%"}, {"frequency_cm-1": 311, "symmetry": "A1 (∥ c)", "relative_intensity": 15, "raman_active": true, "kinetic_energy": "N 75%, Nb 24%"}, {"frequency_cm-1": 336, "symmetry": "B1 (∥ a)", "relative_intensity": 7, "raman_active": true, "kinetic_energy": "N 99%"}, {"frequency_cm-1": 347, "symmetry": "A2", "relative_intensity": null, "raman_active": true, "kinetic_energy": "N 94%"}, {"frequency_cm-1": 363, "symmetry": "B2 (∥ b)", "relative_intensity": 0, "raman_active": true, "kinetic_energy": "N 68%, Nb 30%"}, {"frequency_cm-1": 386, "symmetry": "B2 (∥ b)", "relative_intensity": 6, "raman_active": true, "kinetic_energy": "N 93%"}, {"frequency_cm-1": 393, "symmetry": "A2", "relative_intensity": null, "raman_active": true, "kinetic_energy": "N 98%"}, {"frequency_cm-1": 408, "symmetry": "A1 (∥ c)", "relative_intensity": 0, "raman_active": true, "kinetic_energy": "N 93%"}, {"frequency_cm-1": 418, "symmetry": "B1 (∥ a)", "relative_intensity": 3, "raman_active": true, "kinetic_energy": "N 92%"}, {"frequency_cm-1": 484, "symmetry": "A1 (∥ c)", "relative_intensity": 10, "raman_active": true, "kinetic_energy": "N 81%, Nb 18%"}, {"frequency_cm-1": 552, "symmetry": "B2 (∥ b)", "relative_intensity": 14, "raman_active": true, "kinetic_energy": "N 83%, Nb 17%", "motion": "stretches Nb–N"}, {"frequency_cm-1": 629, "symmetry": "B2 (∥ b)", "relative_intensity": 81, "raman_active": true, "kinetic_energy": "N 87%", "motion": "stretches Nb–N"}, {"frequency_cm-1": 636, "symmetry": "A1 (∥ c)", "relative_intensity": 79, "raman_active": true, "kinetic_energy": "N 91%", "motion": "stretches Nb–N"}, {"frequency_cm-1": 641, "symmetry": "B1 (∥ a)", "relative_intensity": 100, "raman_active": true, "kinetic_energy": "N 82%, Nb 18%", "motion": "stretches Nb–N"}, {"frequency_cm-1": 641, "symmetry": "A2", "relative_intensity": null, "raman_active": true, "kinetic_energy": "N 82%, Nb 18%", "motion": "stretches Nb–N"}, {"frequency_cm-1": 781, "symmetry": "A1 (∥ c)", "relative_intensity": 2, "raman_active": true, "kinetic_energy": "N 95%", "motion": "stretches Nb–N"}, {"frequency_cm-1": 845, "symmetry": "B2 (∥ b)", "relative_intensity": 0, "raman_active": true, "kinetic_energy": "N 100%", "motion": "stretches Nb–N"}]}, "structure": {"cell": {"a": 11.788, "b": 6.886, "c": 5.557}, "sites": [["Sr", "8b", 0.1611, 0.1704, 0], ["Nb", "4a", 0, 0.3446, 0.5278], ["N", "4a", 0, 0.3911, 0.8766], ["N", "8b", 0.1365, 0.1977, 0.4704]], "relaxed_in": "r²SCAN", "starting_structure": "a guess, made by putting other elements into a known structure and scaling its cell"}, "ground_state": {"method": "r²SCAN", "program": "dft", "energy_above_hull_meV_per_atom": 0, "magnetic_order": "none"}, "notes_on_the_results": {"notes": ["The second strongest line, at 629 cm⁻¹, is 81% as strong as the strongest, so a small error could make them change places.", "The Born charges, as means over directions and each element's atoms, are 2.36 for Sr, 3.71 for Nb and −2.81 for N. A line's dipole needn't follow from the mean Born charges, since their principal values run from −5.35 to −1.09 for N.", "The remaining notes are on the crystal's structure and ground state.", "The crystal's relaxation moved far from the starting structure."]}, "run_times": {"this_property": ["r²SCAN DFPT Γ-point phonons, permittivity and Born charges with their ground state (12 atoms, 72 k-points, further k-points of its own for the field's response): 32 s on 16 vCPUs (Intel Xeon)."]}}